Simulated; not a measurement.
{"reaction": "RhCl3 + Si(CH3)3(N(CH3)2) → Rh(N(CH3)2)Cl2 + SiCl(CH3)3", "what": "Exchange of ligands in the gas: Cl on Rh changes places with N(CH3)2 on the Si of Si(CH3)3(N(CH3)2).", "about": "One reaction of two uncharged molecules in the gas. The first is a precursor for atomic layer or chemical vapour deposition, a fragment of one or the product of its earlier exchanges, and the other a co-reactant, etchant, by-product or radical that it may meet. Such reactions run where doses overlap, and are only analogues of those on a surface. The reaction was listed by rule, so the same pair may react faster in another way, and its molecules may never have been made. Each is taken as a monomer, though some, such as BH3 and many of Al's, dimerise. Formulas show which atoms are joined, and no multiple bonds.", "method": {"program": "PySCF 2.15.1, in Gaussian basis sets with density fitting. Elements beyond Kr have scalar-relativistic core potentials, and lighter ones no relativity.", "search": "The learned potential OrbMol-v2 searched each molecule's shapes, conformers and spins. It sought the path from random guesses with the bonds half made, and by drawing the free molecules together, and followed each saddle down on both sides. Isomers of one complex are taken to interconvert freely.", "structures": "The lowest few forms of each molecule and the lowest path's saddles were relaxed in ωB97X-D3(BJ), in def2-TZVP with def2-SVP on C and H. So were that path's intermediates, and the reactants' complex and the deepest one where the potential binds them by over 34 kJ/mol, in one whole spin. That functional also gave the harmonic vibrations (by finite differences), the dipoles, the Mayer bond orders and the Hirshfeld charges, whose free atoms are spherical, spin-restricted Hartree–Fock ones.", "energies": "Single points on those structures in def2-TZVPD, with no counterpoise correction. ωB97M-V is the main method, and each molecule has the spin that is lowest in it. Open shells are unrestricted, and so is a singlet saddle, pair's complex or molecule with a partly filled d shell, where ωB97X-D3(BJ) finds that lower. Those states were tested for stability only in that functional, from which the others start. The d⁰ molecules of Cr, Ru and Os were tested too, unless a doubt says otherwise, but are taken as open shells only where all four functionals prefer that by 8 kJ/mol or more, since exact exchange favours it. Other singlet molecules are restricted and untested. r²SCAN has no exact exchange, and usually puts barriers too low. Spin–orbit coupling is left out, but for the levels of free O, OH and halogen atoms, which are from separate first-order PBE0 runs in our DFT code.", "CCSD(T)": "On restricted Hartree–Fock orbitals with a frozen core, in def2-TZVPP, plus MP2's change on going to def2-QZVPP. It isn't extrapolated to a complete basis. Transition metals' outer s and p shells, and the d shells of Ga to Br and In to I, are correlated in these valence bases with no counterpoise correction, which overbinds their saddles and complexes (by up to 26 kJ/mol, or 39%, in a few tests in MP2).", "thermal_terms": "Ideal gases at 1 bar, of rigid rotors with unscaled harmonic vibrations, each in one conformer. The entropy of modes under about 100 cm⁻¹ is damped by Grimme's formula. All the methods share these terms.", "rates": "Transition-state theory from the free reactants over each saddle, with Eckart's tunnelling. That is in series with their meeting, as hard spheres 5 Å across, and with the products' parting, by detailed balance with such a meeting (or for a single product, with its falling apart at kT/h). They're forward rates, in the limit of high pressure, with any complex in a steady state. An error of 10 kJ/mol changes one eightfold at 300 °C. The shared entropies' error can be tenfold too, and isn't in the spread."}, "known_errors": ["Against measurements on small molecules, ωB97M-V missed three of our five marks. Its reaction enthalpies are off by 7 kJ/mol on average (8%) in 27 cases with no transition metal, which passed, and by 20 (24%) in 14 with one, which missed. Its 16 rates of abstraction are off threefold on average, which passed. Its 12 other rates are off twentyfold, and their changes between like cases by 106%, which missed. The worst are its only two of transition metals: Ti(NMe2)4 with NH3 is ten million times too slow, for no known reason, and Fe(CO)4 with H2, which changes spin, 20,000 times too fast. Its 20 activation energies are off by 7 kJ/mol (42%), which missed. In that order CCSD(T), which lacks that Ti case, is off by 6%, 16%, elevenfold, eightfold and 21%. Four more cases have no calculated rate. Nearly all the rates are of silanes and germanes, and none is of Mo, W, Ru, Rh or Ir, nor of an exchange between centres, a silylation, an addition to an oxo or a transfer of O.", "In 47 random cases with a rate, most of them small, a separate search from other random starts gave one over ten times higher in 1 (2%), by 300,000 times, and over ten times lower in 2.", "DFT refines only the potential's lowest saddle for a stage, unless that fails. "], "molecules": {"RhCl3": {"spin": "singlet", "other_spins_over_it_kJ_mol": {"triplet": {"ωB97M-V": 8.6, "PW6B95-D3(BJ)": -3.1, "PBE0-D3(BJ)": -10.5, "r²SCAN-D4": -22.6}, "quintet": {"ωB97M-V": 30.4, "PW6B95-D3(BJ)": 22.2, "PBE0-D3(BJ)": 11.1, "r²SCAN-D4": -10.9}}, "reacting_bonds": ["Rh–Cl 2.16 Å, order 1.09"], "charges_e": ["Rh +0.47"], "dipole_D": 2.44, "symmetry_number": 3}, "Si(CH3)3(N(CH3)2)": {"spin": "singlet", "reacting_bonds": ["Si–N 1.74 Å, order 1.07"], "charges_e": ["Si +0.41"], "dipole_D": 0.31, "symmetry_number": 1}, "Rh(N(CH3)2)Cl2": {"spin": "triplet", "other_spins_over_it_kJ_mol": {"singlet": {"ωB97M-V": 6.9, "PW6B95-D3(BJ)": -1.3, "PBE0-D3(BJ)": -1.5, "r²SCAN-D4": -4.3}}, "reacting_bonds": ["Rh–N 1.86 Å, order 1.03"], "charges_e": ["Rh +0.41"], "dipole_D": 4.47, "symmetry_number": 2}, "SiCl(CH3)3": {"spin": "singlet", "reacting_bonds": ["Si–Cl 2.08 Å, order 1.09"], "charges_e": ["Si +0.39"], "dipole_D": 2.32, "symmetry_number": 3}}, "reaction_enthalpy_at_298_K_kJ_mol": {"ωB97M-V": -100.7, "PW6B95-D3(BJ)": -103.8, "PBE0-D3(BJ)": -113.1, "r²SCAN-D4": -122.5, "CCSD(T)": -75.3, "range": "47.2 kJ/mol, 46% of their mean size", "signs": "agree"}, "of_which_zero_point_kJ_mol": -2.0, "reaction_entropy_at_298_K_J_mol_K": 14.1, "ωB97M-V_reaction_free_energy_at_1_bar_kJ_mol": {"100 °C": -105.9, "200 °C": -107.3, "300 °C": -108.7, "400 °C": -110.2}, "paths": [{"whole_spin": "singlet", "tries": 64, "path": "The lowest found. A lower one may exist.", "stages": [{"imaginary_mode_cm-1": "74i", "enthalpy_over_the_free_reactants_at_298_K_kJ_mol": {"ωB97M-V": -100.9, "PW6B95-D3(BJ)": -98.9, "PBE0-D3(BJ)": -100.8, "r²SCAN-D4": -102.5, "range": "3.6 kJ/mol, 4% of their mean size", "signs": "agree"}, "of_which_zero_point_kJ_mol": 10.6, "entropy_at_298_K_J_mol_K": -232.7, "parting": ["Rh–Cl 2.33 Å, order 0.63", "Si–N 2.08 Å, order 0.52"], "forming": ["Rh–N 1.93 Å, order 0.82", "Si–Cl 2.39 Å, order 0.56"], "other_bonds_between_the_two": ["Rh–C 2.33 Å, order 0.19", "Rh–H 1.91 Å, order 0.22"], "charge_on_the_first_reactants_atoms_e": -0.27, "structure_Å": "Rh 0.00 0.00 0.00; Cl 1.14 1.07 1.72; Cl -0.24 -1.86 1.18; Cl -1.19 -0.84 -1.75; C 2.11 -0.87 -1.72; H 2.00 -1.83 -1.21; H 3.15 -0.74 -2.05; H 1.43 -0.86 -2.59; N 1.76 0.21 -0.78; C 1.22 1.42 -1.38; H 0.14 1.60 -1.04; H 1.14 1.36 -2.47; H 1.74 2.33 -1.04; Si 3.22 0.55 0.66; C 3.52 -1.26 0.96; H 4.19 -1.37 1.83; H 4.01 -1.76 0.11; H 2.59 -1.79 1.19; C 4.26 1.39 -0.68; H 4.16 2.49 -0.60; H 4.08 1.11 -1.73; H 5.31 1.16 -0.45; C 3.97 1.46 2.14; H 3.63 1.04 3.10; H 5.07 1.35 2.09; H 3.74 2.53 2.14"}], "lowest_complexes_found": [{"what": "the reactants' complex", "enthalpy_over_the_free_reactants_at_298_K_kJ_mol": {"ωB97M-V": -183.8, "PW6B95-D3(BJ)": -176.5, "PBE0-D3(BJ)": -177.1, "r²SCAN-D4": -177.2, "range": "7.3 kJ/mol, 4% of their mean size", "signs": "agree"}, "entropy_at_298_K_J_mol_K": -220.7, "parting": ["Rh–Cl 2.31 Å, order 0.87", "Si–N 1.83 Å, order 0.77"], "forming": ["Rh–N 2.01 Å, order 0.71", "Si–Cl 3.57 Å, order 0.03"], "other_bonds_between_the_two": ["Rh–C 2.54 Å, order 0.22", "Rh–H 2.03 Å, order 0.14"], "charge_on_the_first_reactants_atoms_e": -0.41}]}, {"whole_spin": "triplet", "tries": 152, "path": "The lowest found. A lower one may exist.", "stages": [{"saddle_between": "the reactants' complex and the products' complex, by descents on the potential, whose saddle is like this one", "imaginary_mode_cm-1": "134i", "enthalpy_over_the_free_reactants_at_298_K_kJ_mol": {"ωB97M-V": -45.7, "PW6B95-D3(BJ)": -49.7, "PBE0-D3(BJ)": -56.5, "r²SCAN-D4": -68.2, "range": "22.5 kJ/mol, 41% of their mean size", "signs": "agree"}, "of_which_zero_point_kJ_mol": 8.2, "entropy_at_298_K_J_mol_K": -204.7, "parting": ["Rh–Cl 2.35 Å, order 0.61", "Si–N 2.37 Å, order 0.30"], "forming": ["Rh–N 1.97 Å, order 0.73", "Si–Cl 2.26 Å, order 0.68"], "charge_on_the_first_reactants_atoms_e": -0.12, "spin_on_them": 1.93, "structure_Å": "Rh 0.00 0.00 0.00; Cl -1.64 -0.67 1.41; Cl -0.51 -1.05 -1.89; Cl 1.57 0.51 1.67; C 2.06 1.24 -1.48; H 2.78 0.78 -0.79; H 1.85 0.54 -2.30; H 2.53 2.14 -1.91; N 0.83 1.62 -0.76; C -0.09 2.31 -1.67; H 0.28 3.33 -1.86; H -1.09 2.38 -1.22; H -0.17 1.77 -2.63; Si 1.33 2.72 1.27; C -0.47 3.22 1.34; H -1.14 2.36 1.37; H -0.64 3.81 2.26; H -0.75 3.85 0.48; C 2.52 3.74 0.25; H 2.71 4.67 0.80; H 2.15 4.00 -0.76; H 3.49 3.23 0.14; C 1.99 3.06 3.01; H 1.39 2.55 3.79; H 1.93 4.14 3.21; H 3.04 2.75 3.13"}]}], "rates": {"whole_spin": "singlet", "°C": [100, 200, 300, 400], "log10_rate_constant_cm3_per_molecule_and_s": {"ωB97M-V": [-9.6, -9.5, -9.6, -10.1], "PW6B95-D3(BJ)": [-9.6, -9.5, -9.6, -10.2], "PBE0-D3(BJ)": [-9.6, -9.5, -9.6, -10.1], "r²SCAN-D4": [-9.6, -9.5, -9.6, -10.0], "range": [0.0, 0.0, 0.0, 0.2]}, "ωB97M-V_log10_chance_per_collision": [0.0, 0.0, -0.1, -0.7], "ωB97M-V_limited_at_300_°C_by": "the reactants' meeting, so this is only a ceiling, and the need to line up can make the real rate far lower", "ωB97M-V_tunnelling_factor_at_the_highest_saddle": [1.0, 1.0, 1.0, 1.0]}, "doubts": ["Some of these results are doubtful; see the notes after them."], "notes_on_the_results": {"doubts": ["RhCl3 is lower as a triplet in PW6B95-D3(BJ) (3 kJ/mol) and PBE0-D3(BJ) (10 kJ/mol) and r²SCAN-D4 (23 kJ/mol), but every method's values are for the singlet.", "RhCl3 is lower as a quintet in r²SCAN-D4 (11 kJ/mol), but every method's values are for the singlet.", "Rh(N(CH3)2)Cl2 is lower as a singlet in r²SCAN-D4 (4 kJ/mol), but every method's values are for the triplet.", "The rate is the singlet path's, which the products in their lowest spins can reach only by a change of spin. That crossing wasn't calculated, and can make it far slower, unless they can first form in that spin at little cost.", "Its highest saddle lies below the free reactants in electronic energy, where transition-state theory overstates the rate. No barrier was sought on the way into the complex before it."]}, "run_times": ["search over shapes, conformers and spins, with the learned potential OrbMol-v2, 4 runs (4 to 22 atoms): 26 to 76 s each on 4 vCPUs (AMD EPYC).", "ωB97X-D3(BJ) relaxations and vibrations, and single points in four functionals, in PySCF (4 atoms): 2,170 s on 16 vCPUs (AMD EPYC).", "ωB97X-D3(BJ) relaxations and vibrations, and single points in four functionals, in PySCF, 3 runs (12 to 22 atoms): 279 to 1,814 s each on 8 vCPUs (AMD EPYC, Intel Xeon).", "search for a reaction's path, with the learned potential OrbMol-v2, 3 runs (26 atoms): 963 to 1,419 s each on 16 vCPUs (AMD EPYC).", "ωB97X-D3(BJ) saddle search and vibrations, and single points in four functionals, in PySCF, 2 runs (26 atoms): 5,313 to 6,692 s each on 16 vCPUs (AMD EPYC).", "ωB97X-D3(BJ) relaxation of a complex, its vibrations, and single points in four functionals, in PySCF (26 atoms): 3,306 s on 16 vCPUs (Intel Xeon).", "CCSD(T) in a triple-zeta basis, and MP2 in that and a quadruple-zeta one, in PySCF (4 atoms): 411 s on 8 vCPUs (AMD EPYC).", "CCSD(T) in a triple-zeta basis, and MP2 in that and a quadruple-zeta one, in PySCF, 2 runs (12 to 22 atoms): 2,165 to 13,880 s each on 32 vCPUs (AMD EPYC).", "CCSD(T) in a triple-zeta basis, and MP2 in that and a quadruple-zeta one, in PySCF (14 atoms): 504 s on 16 vCPUs (AMD EPYC)."]}